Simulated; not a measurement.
{"title": "Electromigration barriers: the Ca vacancy in Al2Ca", "crystal": {"formula": "Al2Ca", "structure": "C15", "space group": "Fd-3m (227)", "r²SCAN conventional cell's edges in Å, and its angles": [7.983, 7.983, 7.983, 90.0, 90.0, 90.0]}, "method": "Plane-wave PAW DFT in our DFT code, in a periodic cell of 96 sites, at the perfect crystal's lattice at 0 K, with no spin–orbit coupling or zero-point energy. The learned potential PET-MAD proposed the starting structures, and gives none of the values. Structures and vibrations are r²SCAN's, without spin, with 0.25 eV of Gaussian smearing and k-points about 0.23 Å⁻¹ apart. Energies are single points on an interpolated mesh that is three times as fine, extrapolated from 0.15 eV of smearing to none, each with a search for lower electronic and magnetic states at 0.39 Å⁻¹. PBEsol and RPBE take those structures, scaled to their own volumes of the crystal. The smooth cutoff's middle is 360 eV in r²SCAN and 360 eV in the others. Each energy is corrected to zero pressure, by r²SCAN's stress and bulk modulus.", "lab_check": "This method missed its lab check. The main method differed from the measured values of 12 energies of vacancies' formation and migration by 12% on average; 5 elements' activation energies of self-diffusion by 3% on average; 5 elements' diffusion coefficients at high temperatures by a factor of 6.9 on average (all too low); 7 tracers' activation energies in compounds by 27% on average (5 too high); and 4 tracers' diffusion coefficients in compounds by a factor of 110 on average (all too low). Those are in Al, Co, Cu, Mo, MoSi2, Ni2Si, Ni3Al, NiAl, TiAl and W, and we found no firm value for Ru, Rh or Ir. Only the compounds' tracers were outside our limits. Compounds were taken as exactly stoichiometric, though a slight excess of one element can move their energies by more than these misses.", "our_tests": "In r²SCAN, in five or six crystals of high symmetry, cells of over twice the size moved 24 single defects' formation energies by 2% on average (0.13 eV at most), and 10 vacancies' barriers by 2% (0.08 eV). One of those cells' 9 searches for an interstitial missed its lowest form, by 0.2 eV. Denser k-points moved such energies by under 1% on average, and prefactors by up to threefold. A second search, on another potential, repeated 20 of 20 defects' barriers, and VASP's single points differed on 13 by under 1% on average (0.04 eV at most). A search can still miss a lower form or route. ", "about": "As this defect travels it carries 1 Ca atom the other way. A migration barrier is the highest saddle of the lowest route found on which the defect advances without end, over the lowest form that has the same atoms, which needn't lie on that route. How much it carries depends on its number too, so the activation energy adds its formation energy, with atoms taken from or given to the bulk. That is an effective energy at 300 °C, with the chemical potentials that the bulk's single defects set at the exact composition. Rates are from classical harmonic transition-state theory, with the forms in equilibrium with each other, and are poor for barriers under about 0.15 eV. All methods use r²SCAN's vibrations of all the free atoms, in which any mode under 1.0 THz counts as that, but for a saddle's unstable one. Diffusion is that of a walk on the listed hops. A hop with no prefactor of its own takes that of r²SCAN's limiting one, and a form with no vibrations of its own takes the entropy of r²SCAN's lowest. The walk's count of parallel paths can be threefold off. The temperatures stand for a working chip, an accelerated test and the hottest step in making its wiring, at zero pressure. The current's force isn't calculated here. Lengths are in Å, volumes in Å³, charges in e and moments in μB. Bader charges are rough, and are left out where the program found their basins unstable.", "search": {"about": "The potential tried hops of near atoms of either element into an empty site, and of two in a chain where one alone fell back. The defect had to stay within about 5 Å across, with at most three further misplaced atoms or empty sites. It sought no saddle over 7 eV. r²SCAN screened the likely hops by single points, and refined the lowest routes by climbing-image elastic bands.", "on the potential": {"forms": 4, "elastic bands": 16}, "in r²SCAN": {"single points": 3, "relaxations": 1, "elastic bands": 1}}, "effective formation energy of its lowest form, eV": {"r²SCAN": 1.46, "PBEsol": 1.68, "RPBE": 1.35, "spread": "0.33 eV, or 22% of their mean size"}, "supercell": [[7.9829, 7.9829, 7.9829], [-7.9829, 7.9829, 7.9829], [-7.9829, -7.9829, 7.9829]], "perfect crystal, in r²SCAN": {"Al": {"mean Bader charge": -0.64, "mean Bader volume": 24.5}, "Ca": {"mean Bader charge": 1.27, "mean Bader volume": 14.6}}, "forms, with energies over each method's lowest": [{"form": 1, "energy, eV": {"r²SCAN": 0.0, "PBEsol": 0.0, "RPBE": 0.0}, "in r²SCAN": {"parts": [{"part": "Ca vacancy", "neighbours": {"Ca": "4 at 3.28", "Al": "12 at 3.34"}, "neighbours in the perfect cell": {"Al": "12 at 3.31", "Ca": "4 at 3.46"}, "neighbours' mean Bader charges": {"Ca": 1.3, "Al": -0.58}}], "structure": {"elements, in order": "Al64Ca31", "positions": [[0.9775, 0.9775, 0.9773], [0.9827, 2.9714, 2.9714], [-5.0112, 8.9655, 10.9543], [-5.0113, -5.0115, 8.9654], [-2.9894, 1.0007, 4.9879], [-2.9895, 2.9948, 6.9824], [-0.9739, 1.0149, 6.9678], [-0.9831, 2.9986, 4.9843], [0.9823, 5.0111, 5.0114], [0.9772, 7.0058, 7.0055], [2.9714, 5.0114, 6.9999], [-5.0116, -0.9826, 12.9946], [-2.9715, -2.9711, 8.9653], [-2.972, -0.9835, 10.9547], [-8.9657, 5.0113, 18.9375], [-0.9774, -0.9774, 8.9604], [1.015, 1.0151, 8.9568], [1.0007, 2.9949, 10.9722], [-4.988, 8.9836, 18.9552], [2.9987, 2.9988, 8.9657], [4.9841, 4.9841, 8.966], [-2.9949, -1.0006, 2.9892], [-8.9836, 4.9881, 10.9723], [-1.015, -1.015, 0.9739], [-6.968, 0.974, 8.9981], [-6.9823, 2.9894, 10.9779], [-4.9843, 0.9828, 10.9819], [-4.988, 2.9893, 8.9837], [-2.9949, 4.9936, 8.9837], [-2.9987, 6.9998, 10.9817], [-1.0008, 4.9936, 10.9779], [-1.015, 7.0091, 8.9978], [0.9738, 8.998, 8.998], [0.9829, 10.9817, 10.9816], [2.9892, 8.9837, 10.978], [-4.9936, 2.995, 16.9665], [-2.9988, 0.9829, 12.9672], [-2.9949, 2.9894, 14.9653], [-1.0149, 0.9739, 14.9508], [-1.0007, 2.9891, 12.9709], [1.0006, 4.9881, 12.9765], [-6.968, -1.0151, 7.0092], [-4.9843, -2.9986, 6.9999], [-4.9881, -1.0006, 4.9937], [-10.9779, 1.0008, 12.9764], [-10.9817, 2.999, 14.9829], [-8.9981, 1.0152, 14.9919], [-8.9839, 2.995, 12.9764], [-6.9823, 4.9936, 12.971], [-6.9678, 7.009, 14.9508], [-4.9881, 4.9936, 14.9652], [-4.9841, 6.9998, 12.967], [-2.9713, 8.9652, 12.9947], [-2.9716, 10.9545, 14.9831], [-0.9774, 8.9601, 14.9886], [-0.9825, 10.9542, 12.9943], [0.9832, 12.9669, 12.9672], [-7.0089, 6.9679, 6.9679], [-4.9934, 4.9881, 6.9824], [-12.9766, -1.0008, 12.971], [-2.9894, 4.988, 16.9667], [-10.9724, -1.0006, 10.9779], [-8.9659, -2.9988, 10.9816], [-8.957, -1.0151, 8.998], [5.8837, 5.883, 5.8836], [0.0068, 3.9977, 7.9761], [1.9867, 5.9963, 9.9929], [3.9852, 7.976, 7.9761], [-2.0102, 1.9867, 1.9866], [-0.007, -0.0071, 11.9681], [-5.9962, -5.9962, 5.9727], [-3.9916, -3.9913, 3.9914], [-1.9868, -1.9866, 5.9727], [0.0069, 0.0069, 3.9851], [2.0996, 2.0995, 5.883], [-3.9914, 3.9913, 11.9745], [-1.9867, 5.9727, 13.9792], [-0.0068, 7.9899, 11.9807], [-5.9728, 1.9867, 5.9964], [-3.9915, 3.9915, 3.9915], [-2.0102, 5.9963, 5.9963], [-7.9761, -3.9977, 7.9897], [-5.8838, -2.0996, 10.0826], [-3.9853, -0.0069, 7.99], [-1.9868, 2.0099, 9.9697], [-7.9898, 3.9978, 15.9726], [-5.9729, 5.9963, 17.9526], [-3.9852, 7.9899, 15.959], [-9.9697, 1.9868, 9.9931], [-7.9897, 3.9852, 7.9762], [-5.9962, 5.9728, 9.9697], [-3.9977, 7.9899, 7.9898], [-2.0995, 10.0826, 10.0822], [-7.9761, -0.0068, 11.9808], [-5.9962, 2.0102, 13.9792]]}}}], "hops, with energies likewise": [{"hop": 1, "from form": 1, "to form": 1, "moves": ["Ca goes 3.1 Å along about ⟨111⟩, from Ca's site to Ca's site"], "saddle, eV": {"r²SCAN": 0.68, "PBEsol": 0.66, "RPBE": 0.59}, "r²SCAN Vineyard prefactor from form 1, THz": 2.4}], "directions": {"in any direction": {"the hops in one period of r²SCAN's route, each in some orientation and sense": [1, 1], "limiting hop": {"r²SCAN": 1, "PBEsol": 1, "RPBE": 1}, "migration barrier, eV": {"r²SCAN": 0.68, "PBEsol": 0.66, "RPBE": 0.59, "spread": "0.09 eV, or 15% of their mean size"}, "activation energy, with its formation, eV": {"r²SCAN": 2.14, "PBEsol": 2.34, "RPBE": 1.93, "spread": "0.41 eV, or 19% of their mean size"}, "r²SCAN migration volume": 6.8, "rates": {"r²SCAN unstable mode, i THz": 2.5, "r²SCAN Vineyard prefactor from form 1, in the fixed cell, THz": 2.4, "prefactor with thermal expansion, as used, THz": 11.0, "log10 of the passages over one such saddle each way, per second, over the number of defects in the lowest form": {"100 °C": {"r²SCAN": 3.9, "PBEsol": 4.2, "RPBE": 5.1, "spread": 1.2}, "300 °C": {"r²SCAN": 7.1, "PBEsol": 7.3, "RPBE": 7.9, "spread": 0.8}, "400 °C": {"r²SCAN": 8.0, "PBEsol": 8.1, "RPBE": 8.7, "spread": 0.7}}}, "log10 of the defect's own diffusion coefficient at 300 °C, in cm²/s": {"r²SCAN": -8.0, "PBEsol": -7.8, "RPBE": -7.2}, "limiting saddle, in r²SCAN": {"moving atoms": [{"element": "Ca", "off the straight line": 0.0, "neighbours": {"Al": "6 at 3.01"}, "Bader charge": 1.3, "Bader volume": 16.1}], "structure": {"elements, in order": "Al64Ca31", "positions": [[0.9978, 0.9978, 0.9978], [1.0072, 2.9929, 2.9929], [-4.99, 8.9901, 10.9758], [-4.99, -4.99, 8.9901], [-2.9817, 0.9978, 4.9774], [-2.9936, 3.0025, 6.9761], [-0.975, 1.0158, 6.9649], [-0.9778, 3.0054, 4.9847], [1.0374, 5.0067, 5.0067], [0.9658, 7.0152, 7.0152], [2.8576, 4.9893, 7.1211], [-5.1254, -0.8619, 12.9723], [-2.9762, -2.9762, 9.0203], [-2.9936, -0.8619, 10.8405], [-8.8448, 4.9893, 18.8234], [-0.9677, -0.9678, 8.9488], [0.9979, 0.9979, 8.9808], [0.9799, 2.9707, 10.9967], [-5.0123, 8.9628, 18.9796], [2.9635, 2.9635, 9.0128], [4.9719, 4.9719, 8.9412], [-2.989, -1.0097, 2.9735], [-8.9926, 4.9939, 10.9564], [-0.9972, -0.9972, 0.9885], [-6.9851, 0.9978, 8.9808], [-7.0031, 3.0137, 10.9536], [-5.0195, 1.0298, 10.9464], [-5.0122, 3.0137, 8.9628], [-3.0055, 5.0012, 8.9808], [-2.9982, 7.0052, 10.9883], [-1.0068, 4.9893, 10.9855], [-1.018, 7.008, 8.9988], [0.9978, 8.9808, 8.9808], [1.0299, 10.9464, 10.9464], [3.0138, 8.9627, 10.9536], [-4.9692, 2.9706, 16.9457], [-3.0111, 0.9583, 12.9549], [-2.989, 2.9735, 14.9562], [-0.9972, 0.9885, 14.9687], [-1.0096, 2.9734, 12.9769], [0.9979, 4.9774, 12.9842], [-6.9671, -1.0181, 7.008], [-4.9776, -2.9983, 7.0051], [-4.9804, -1.0069, 4.9893], [-10.9885, 0.9979, 12.9842], [-10.9811, 3.0053, 14.9881], [-9.001, 1.0158, 14.9909], [-8.9898, 3.0026, 12.9723], [-6.9851, 5.0012, 12.9604], [-6.9671, 7.008, 14.9479], [-4.9804, 4.9893, 14.959], [-4.9776, 7.0052, 12.9676], [-2.9762, 9.0204, 12.9897], [-2.9936, 10.8405, 15.104], [-0.9677, 8.9488, 14.9981], [-0.8618, 10.8405, 12.9723], [0.9582, 12.9549, 12.9549], [-6.9944, 6.9857, 6.9857], [-5.0095, 4.9939, 6.9733], [-12.9924, -1.0096, 12.9769], [-2.9817, 4.9774, 16.9637], [-10.9766, -1.0069, 10.9855], [-8.9607, -2.9982, 10.9883], [-8.9579, -1.0181, 8.9988], [4.9895, 4.9894, 4.9895], [-0.0285, 3.99, 7.9944], [1.9842, 5.9887, 10.0072], [4.0522, 7.8948, 7.8948], [-1.9974, 1.9778, 1.9778], [-0.0882, -0.0881, 12.0351], [-6.0051, -6.0051, 5.9856], [-3.9996, -3.9996, 4.0076], [-1.9876, -1.9876, 5.971], [0.0179, 0.0179, 3.9931], [2.0839, 2.0839, 5.9265], [-3.9996, 4.0076, 11.9663], [-1.9876, 5.971, 13.9782], [0.0115, 7.9544, 11.9729], [-5.9587, 1.9842, 5.9887], [-3.9753, 3.9833, 3.9833], [-2.0119, 5.9953, 5.9953], [-7.9651, -3.9899, 8.0008], [-5.899, -2.0565, 10.0669], [-3.9929, 0.0114, 7.9544], [-1.9943, 2.0242, 9.9672], [-7.9715, 3.99, 15.9374], [-5.9587, 5.9887, 17.9501], [-3.9929, 7.9544, 15.9774], [-9.9772, 1.9842, 10.0072], [-8.0711, 4.0522, 7.8948], [-6.0051, 5.9856, 9.9608], [-3.9899, 8.0008, 8.0008], [-2.0565, 10.0668, 10.0668], [-8.0115, 0.0115, 11.9729], [-5.9987, 2.0242, 13.9716]]}}}}, "for reference, copper's vacancy, calculated alike": {"migration barrier, eV": {"r²SCAN": 0.81, "PBEsol": 0.82, "RPBE": 0.69}, "activation energy, with its formation, eV": {"r²SCAN": 1.96, "PBEsol": 2.07, "RPBE": 1.68}}, "run_times": ["r²SCAN relaxation of the crystal, and its stresses in each functional, in our DFT code (6 atoms): 47 s on 16 vCPUs (AMD EPYC).", "r²SCAN relaxation in our DFT code (96 atoms): 10 s on 16 vCPUs (AMD EPYC).", "r²SCAN single point, with a search for lower electronic states, in our DFT code, 3 runs (95 to 96 atoms): 12 to 16 s each on one H200.", "PBEsol single point, with a search for lower electronic states, in our DFT code, 3 runs (95 to 96 atoms): 9 to 15 s each on one H200.", "RPBE single point, with a search for lower electronic states, in our DFT code, 3 runs (95 to 96 atoms): 10 s each on one H200.", "r²SCAN vibrations in our DFT code, 4 runs (95 to 96 atoms): 8 to 35 s each on one H200.", "search for forms and paths on a learned potential (95 atoms): 141 s on 16 vCPUs (AMD EPYC).", "r²SCAN single points on proposed structures in our DFT code (95 atoms): 8 s on one H200.", "r²SCAN relaxation in our DFT code (95 atoms): 8 s on one H200.", "r²SCAN climbing-image elastic band in our DFT code (95 atoms): 14 s on one H200."]}